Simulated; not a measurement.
{"formula": "CsPHS3", "space_group": "Cm", "property": "orbital make-up of the electronic states", "method": {"name": "r²SCAN+rVV10, with Löwdin's projections of the states", "program": "our DFT code", "known_error": "In our tests on 61 crystals, our DFT code and VASP agreed within 0.05 eV on a centre and 1 point on a share nine times in ten, but another choice of orbitals often changes a share by 10 to 60% of itself, and typically moves a centre by 0.1 eV, or by 0.3 for an early metal's d and 0.7 for a metal's p."}, "notes": ["Our DFT code projects the states on free atoms' orbitals, made orthogonal by Löwdin's method, and our own script averages over energy, so counts and shares are approximate.", "A shell's centre is the mean energy of the middle 80% of its filled states, over all its element's atoms, and its marks are the means around their 10% and 90% points. Its count includes its share of the bonds, so a formally empty shell has one too.", "Energies are from the valence-band top, and states are counted down to −12 eV, or −17 for Cs 5p, P 3p and S 3p. A shell may have gaps between its marks, so its centre is a mean and needn't be a level. Weight in a distant band can pull a mark far out, and the centre too.", "The shares of the highest filled and the lowest empty state are means over any states that are degenerate with them. Those within 0.3 eV can differ, since a flatter band nearby can outweigh that state.", "The rest of the states lies in shells that aren't named, such as most elements' outer s, or in no orbital, as between the atoms. Most metals' empty p shells aren't projected on, so their neighbours' counts and shares take in part of that weight.", "The empty d shell of Cs isn't projected on, so the other atoms' shares take in part of that weight.", "These states are calculated without spin–orbit coupling, which would split Cs 5p.", "The remaining notes are on the crystal's structure and ground state.", "The gap in r²SCAN+rVV10 is typically 20 to 30% too narrow, by our tests."], "values": {"filled_shells": {"Cs 5p": {"electrons_per_atom": 6.0, "centre_eV": -7.44, "lower_mark_eV": -7.6, "upper_mark_eV": -7.0}, "P 3p": {"electrons_per_atom": 2.9, "centre_eV": null, "lower_mark_eV": null, "upper_mark_eV": -3.2}, "H 1s": {"electrons_per_atom": 0.6, "centre_eV": -6.01, "lower_mark_eV": -9.1, "upper_mark_eV": -4.1}, "S 3p": {"electrons_per_atom": 4.7, "centre_eV": -2.41, "lower_mark_eV": -6.4, "upper_mark_eV": -0.6}}, "shares_within_0.3_eV_of_the_valence_band_top_percent": {"S 3p": 98, "the rest": 1}, "shares_within_0.3_eV_of_the_conduction_band_bottom_percent": {"S 3p": 47, "P 3p": 13, "H 1s": 2, "the rest": 38}, "shares_of_the_highest_filled_state_percent": {"S 3p": 99, "the rest": 1}, "shares_of_the_lowest_empty_state_percent": {"S 3p": 47, "P 3p": 13, "H 1s": 3, "the rest": 37}}, "structure": {"cell": {"a": 12.598, "b": 7.231, "c": 6.646, "beta": 99.43}, "sites": [["Cs", "2a", 0, 0, 0], ["Cs", "2a", 0.3778, 0, 0.4172], ["P", "2a", 0.6624, 0, 0.0434], ["P", "2a", 0.7043, 0, 0.3866], ["H", "4b", 0.1973, 0.2726, 0.7529], ["S", "2a", 0.5068, 0, 0.9403], ["S", "2a", 0.8647, 0, 0.4527], ["S", "4b", 0.1317, 0.2641, 0.4533], ["S", "4b", 0.2433, 0.2645, 0.9633]], "relaxed_in": "r²SCAN+rVV10", "starting_structure": "a guess, made by putting other elements into another crystal's structure, and relaxing or resizing it with learned potentials"}, "ground_state": {"method": "r²SCAN+rVV10", "program": "our DFT code", "energy_above_hull_meV_per_atom": 0, "magnetic_order": "none"}, "notes_on_the_results": {"notes": ["Part of P 3p lies far down, among the s bands, which pull its lower mark down to −13.3 eV, and can pull its centre too, which comes out at −7.05 eV, so neither is given as a value.", "The highest energy at which Cs 5p holds most of the states is −7.13 eV, and the next band begins 0.60 eV above that."]}, "run_times": {"this_property": ["Our DFT code, r²SCAN+rVV10 single point with density of states (12 atoms, 4×4×4 k-mesh, 9×9×9 k-mesh for the density of states): 55 s on 16 vCPUs (Intel Xeon)."]}}